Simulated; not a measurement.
{"material": "epitaxial BaTiO₃ on Si(001), with 6 added O atoms", "what": "A dielectric film's permittivity, and the inverse capacitance of its ideal interface, calculated in r²SCAN+rVV10", "check_against_measurements": "Neither the interface capacitance nor the permittivity was checked against measurements on such a channel. On six capacitors the same method's interface capacitance failed its check, doing worse than guessing. So it is only this model interface's, and shouldn't be taken for a real device's.", "starting_cell": "A slab has 20 Å of the channel, at r²SCAN's lattice from VASP, under 16 Å of the insulator, in a cell of 59 Å² with vacuum on both sides. Hydrogen closes the channel's back, and one of its deep planes is held. The film's crystal is of the Pm-3m type, strained in the plane by -3.8%. The channel's top atoms form rows of dimers, with half a layer of Ba in their troughs, and the film begins and ends with a plane of its alkaline-earth oxide. The interface has no added oxygen, or one O on each atom of a dimer (four a cell), or one within each dimer too (six). Each was started at three shifts. r²SCAN in our DFT code (PAW, 500 eV) relaxed 9 slabs, to 0.04 eV/Å. The lowest sound one with each amount of oxygen is kept. This one is 0.9 eV above the lowest that was kept, in r²SCAN, with oxygen priced where Si and quartz coexist. The runs that made it aren't among those below.", "relaxation": "r²SCAN+rVV10 in our DFT code relaxed that cell again, to 0.01 eV/Å, on r²SCAN's lattice, at which it leaves the channel in slight tension (about 0.6% in Ge), with no spin and with only its lowest 3 Å held. No atom moved more than 0.40 Å. It wasn't searched for unstable modes.", "warnings": ["The channel is only about 2 to 3 nm thick, so it is a quantum well and not a wafer's inversion layer. The inverse capacitance includes the carriers' depth in it, and so depends on its thickness, on their sign and density, and on whether the interface holds them. In many such cells they spread through the whole well.", "The k-mesh is too coarse to resolve the subbands away from Γ, or any other valleys, and there is no spin–orbit coupling. Neither effect was tested."], "definitions": "The permittivity is along the film's normal. For a film of thickness t, 1/C per area is t/(ε ε₀) plus this one interface's inverse capacitance, and a capacitor's other interface adds its own. t counts from an arbitrary plane between the two sides, at the height 28.59 Å in the structure below, and each Å by which that plane is moved into the film adds 11.29/ε m²/F. A negative value only means that the film acts thinner than t. The added oxide thickness is the same quantity in Å of SiO₂. The channel's quantum capacitance is left out, and is a further term in series, which can be far larger.", "with_relaxed_ions": {"method": "r²SCAN+rVV10, on 4×4 k-points with 0.026 eV of Fermi–Dirac smearing. A charged sheet over the film draws in 3×10¹² electrons per cm², and the values come from a straight line through the potential's change in the film. The ions relax in its field, at 0 K, with the film free along its normal and in shear but clamped in its plane. Constant forces cancel those that the first relaxation left.", "program": "Our DFT code (PAW, 500 eV)", "known_error": "The inverse capacitance depends on the model by several m²/F. Two of CaF₂ on Si(111), with 20 and 30 Å of Si, differ by 3.2. Four of SiO₂ on Si(001), with different bonding, were nearly 5 apart in a trial, which missed our bar of 2.9. The permittivity's error is unknown here. In thicker, unstrained crystalline films on metals it was a median of 4% from measurements, but four of five above 30 were 18 to 110% too high.", "warnings": ["Some of these results are doubtful; see the notes after them."], "why_null": "The film is too thin or uneven for one permittivity, which varies by 49% in its middle. The inverse capacitance's own estimated error is 1.3 m²/F.", "errors_from_the_lines_bend_and_any_leak_alone": {"permittivity": 20.0, "inverse_capacitance_m2_per_F": 1.0}, "static_permittivity": null, "inverse_interface_capacitance_m2_per_F": null, "added_oxide_thickness_A": null, "notes_on_the_results": {"warnings": ["The gate stack's results may be inaccurate because the permittivity varies by 49.4% near the middle of the film. Use a thicker film of one material.", "Relaxing the ions changes the inverse capacitance by 6 m²/F. So large a step can come from a soft shift of the whole film, which depends on this cell's own bonding.", "So high a permittivity rests on a soft mode, and is very sensitive to the lattice and the temperature."]}}, "with_frozen_ions": {"method": "r²SCAN+rVV10, on 4×4 k-points with 0.026 eV of Fermi–Dirac smearing. A charged sheet over the film draws in 3×10¹² electrons per cm², and the values come from a straight line through the potential's change in the film. The ions are frozen.", "program": "Our DFT code (PAW, 500 eV)", "known_error": "The inverse capacitance depends on the model by several m²/F. Two of CaF₂ on Si(111), with 20 and 30 Å of Si, differ by 3.2. Four of SiO₂ on Si(001), with different bonding, were nearly 5 apart in a trial, which missed our bar of 2.9. The permittivity's error is unknown here. In thicker, unstrained crystalline films on metals it was 5% too high on average.", "warnings": ["Some of these results are doubtful; see the notes after them."], "why_null": "The film is too thin or uneven for one permittivity, which varies by 3% in its middle.", "errors_from_the_lines_bend_and_any_leak_alone": {"permittivity": 0.2, "inverse_capacitance_m2_per_F": 0.6}, "electronic_permittivity": null, "inverse_interface_capacitance_m2_per_F": 14.7, "added_oxide_thickness_A": 5.1, "notes_on_the_results": {"warnings": ["The gate stack's results may be far off because 0.2% of the carriers leaked into the film. Try fewer carriers or a smaller smearing width. If the film atoms closest to the channel are conducting, move dielectric_boundary past them.", "The gate stack's results may be inaccurate because the permittivity varies by 3.1% near the middle of the film. Use a thicker film of one material."]}}, "structure": {"about": "As relaxed above.", "cell_in_the_plane_A": [[7.693, 0.0], [0.0, 7.693]], "symbols": "Si Si Si Si Si Si Si Si Si Si Si Si Si Si Si Si Si Si Si Si Si Si Si Si Si Si Si Si Si Si Si Si Si Si Si Si Si Si Si Si Si Si Si Si Si Si Si Si Si Si Si Si Si Si Si Si Si Si Si Si Si Si Si Si H H H H H H H H O O O O O O Ba Ba O O O Ba O Ba Ba Ba Ti Ti O O Ti O Ti O O O O O O O O Ba O Ba Ba Ba Ti Ti O O Ti O Ti O O O O O O O O Ba O Ba Ba Ba Ti Ti O O Ti O Ti O O O O O O O O Ba O Ba Ba Ba", "positions_A": "0.33 3.85 27.72; 0.33 0.00 27.73; 3.51 0.00 27.73; 3.51 3.85 27.73; -0.02 5.77 26.40; -0.02 1.93 26.40; 3.86 5.77 26.40; 3.86 1.93 26.40; 1.92 5.77 25.04; 1.92 1.92 25.04; 5.77 5.77 25.05; 5.77 1.92 25.05; 1.92 3.85 23.68; 1.92 0.00 23.68; 5.77 0.00 23.69; 5.77 3.85 23.69; 0.00 3.85 22.33; 0.00 0.00 22.33; 3.85 0.00 22.33; 3.85 3.85 22.33; 0.00 5.77 20.97; 0.00 1.92 20.97; 3.85 5.77 20.97; 3.85 1.92 20.97; 1.92 5.77 19.62; 1.92 1.92 19.62; 5.77 5.77 19.61; 5.77 1.92 19.61; 1.92 3.85 18.26; 1.92 0.00 18.26; 5.77 0.00 18.26; 5.77 3.85 18.26; 0.00 3.85 16.90; 0.00 0.00 16.90; 3.84 0.00 16.90; 3.84 3.85 16.90; 0.00 5.77 15.54; 0.00 1.92 15.54; 3.84 5.77 15.54; 3.84 1.92 15.54; 1.92 5.77 14.18; 1.92 1.92 14.18; 5.77 5.77 14.18; 5.77 1.92 14.18; 1.92 3.85 12.83; 1.92 0.00 12.83; 5.77 0.00 12.83; 5.77 3.85 12.83; 0.00 3.85 11.47; 0.00 0.00 11.47; 3.85 0.00 11.47; 3.85 3.85 11.47; 0.00 5.77 10.11; 0.00 1.92 10.11; 3.85 5.77 10.11; 3.85 1.92 10.11; 1.92 5.77 8.75; 1.92 1.92 8.75; 5.77 5.77 8.75; 5.77 1.92 8.75; 1.92 3.85 7.41; 1.92 0.00 7.41; 5.77 0.00 7.41; 5.77 3.85 7.41; 0.80 3.85 6.50; 3.05 3.85 6.50; 0.80 0.00 6.50; 3.05 0.00 6.50; 4.64 0.00 6.50; 6.90 0.00 6.50; 4.64 3.85 6.50; 6.90 3.85 6.50; 7.38 3.85 29.20; 7.38 0.00 29.20; 4.16 0.00 29.20; 4.16 3.85 29.20; 1.92 3.85 27.99; 1.92 0.00 27.99; 5.77 5.77 29.50; 5.77 1.93 29.50; 5.76 5.77 44.57; 5.76 1.93 44.57; 1.92 5.77 44.60; 3.77 3.85 44.57; 1.92 1.93 44.60; 3.77 0.00 44.57; 7.76 3.85 44.57; 7.76 0.00 44.57; 5.76 5.77 42.73; 5.76 1.93 42.73; 5.76 3.85 42.56; 5.76 0.00 42.56; 1.92 5.77 42.51; 3.86 5.77 42.58; 1.92 1.93 42.51; 3.86 1.93 42.58; 1.92 3.85 42.61; 1.92 0.00 42.61; 7.67 5.77 42.58; 7.67 1.93 42.58; 5.76 5.77 40.35; 5.76 1.93 40.35; 1.92 5.77 40.60; 3.82 3.85 40.46; 1.92 1.93 40.60; 3.82 0.00 40.46; 7.71 3.85 40.46; 7.71 0.00 40.46; 5.76 5.77 38.51; 5.76 1.93 38.51; 5.77 3.85 38.31; 5.77 0.00 38.31; 1.92 5.77 38.24; 3.84 5.77 38.37; 1.92 1.93 38.24; 3.84 1.93 38.37; 1.92 3.85 38.44; 1.92 0.00 38.44; 7.69 5.77 38.37; 7.69 1.93 38.37; 5.76 5.77 36.11; 5.76 1.93 36.11; 1.92 5.77 36.39; 3.87 3.85 36.27; 1.92 1.93 36.39; 3.87 0.00 36.27; 7.66 3.85 36.27; 7.66 0.00 36.27; 5.76 5.77 34.22; 5.76 1.93 34.22; 5.76 3.85 34.07; 5.77 0.00 34.07; 1.92 5.77 34.07; 3.84 5.77 34.16; 1.92 1.93 34.07; 3.84 1.93 34.16; 1.92 3.85 34.25; 1.92 0.00 34.25; 7.69 5.77 34.16; 7.69 1.93 34.16; 5.77 5.77 32.03; 5.77 1.93 32.03; 1.92 5.77 32.24; 3.82 3.85 32.14; 1.92 1.93 32.24; 3.82 0.00 32.14; 7.71 3.85 32.14; 7.71 0.00 32.14"}, "run_times": ["r²SCAN+rVV10 relaxation of the stack in our DFT code (148 atoms): 367 s on 32 vCPUs (AMD EPYC).", "r²SCAN+rVV10 gating of the stack with frozen ions in our DFT code (148 atoms): 391 s on 32 vCPUs (AMD EPYC).", "r²SCAN+rVV10 gating of the stack with relaxed ions in our DFT code (148 atoms): 1,232 s on 60 vCPUs (AMD EPYC)."]}